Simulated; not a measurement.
{"reaction": "Rh(C2H4)2Cp + HCl → Rh(C2H4)2Cl + CpH", "what": "Protolysis in the gas: the Cl of HCl takes the place of Cp on Rh, and that leaves with its H.", "abbreviations": {"CpH": "cyclopentadiene, C5H6", "Cp": "cyclopentadienyl, C5H5"}, "about": "One reaction of two uncharged molecules in the gas. The first is a precursor for atomic layer or chemical vapour deposition, a fragment of one or the product of its earlier exchanges, and the other a co-reactant, etchant, by-product or radical that it may meet. Such reactions run where doses overlap, and are only analogues of those on a surface. The reaction was listed by rule, so the same pair may react faster in another way, and its molecules may never have been made. Each is taken as a monomer, though some, such as BH3 and many of Al's, dimerise. Formulas show which atoms are joined, and no multiple bonds.", "method": {"program": "PySCF 2.15.1, in Gaussian basis sets with density fitting. Elements beyond Kr have scalar-relativistic core potentials, and lighter ones no relativity.", "search": "The learned potential OrbMol-v2 searched each molecule's shapes, conformers and spins. It sought the path from random guesses with the bonds half made, and by drawing the free molecules together, and followed each saddle down on both sides. Isomers of one complex are taken to interconvert freely.", "structures": "The lowest few forms of each molecule and the lowest path's saddles were relaxed in ωB97X-D3(BJ), in def2-TZVP with def2-SVP on C and H. So were that path's intermediates, and the reactants' complex and the deepest one where the potential binds them by over 34 kJ/mol, in one whole spin. That functional also gave the harmonic vibrations (by finite differences), the dipoles, the Mayer bond orders and the Hirshfeld charges, whose free atoms are spherical, spin-restricted Hartree–Fock ones.", "energies": "Single points on those structures in def2-TZVPD, with no counterpoise correction. ωB97M-V is the main method, and each molecule has the spin that is lowest in it. Open shells are unrestricted, and so is a singlet saddle, pair's complex or molecule with a partly filled d shell, where ωB97X-D3(BJ) finds that lower. Those states were tested for stability only in that functional, from which the others start. The d⁰ molecules of Cr, Ru and Os were tested too, unless a doubt says otherwise, but are taken as open shells only where all four functionals prefer that by 8 kJ/mol or more, since exact exchange favours it. Other singlet molecules are restricted and untested. r²SCAN has no exact exchange, and usually puts barriers too low. Spin–orbit coupling is left out, but for the levels of free O, OH and halogen atoms, which are from separate first-order PBE0 runs in our DFT code.", "thermal_terms": "Ideal gases at 1 bar, of rigid rotors with unscaled harmonic vibrations, each in one conformer. The entropy of modes under about 100 cm⁻¹ is damped by Grimme's formula. All the methods share these terms.", "rates": "Transition-state theory from the free reactants over each saddle, with Eckart's tunnelling. That is in series with their meeting, as hard spheres 5 Å across, and with the products' parting, by detailed balance with such a meeting (or for a single product, with its falling apart at kT/h). They're forward rates, in the limit of high pressure, with any complex in a steady state. An error of 10 kJ/mol changes one eightfold at 300 °C. The shared entropies' error can be tenfold too, and isn't in the spread."}, "known_errors": ["Against measurements on small molecules, ωB97M-V missed three of our five marks. Its reaction enthalpies are off by 7 kJ/mol on average (8%) in 27 cases with no transition metal, which passed, and by 20 (24%) in 14 with one, which missed. Its 16 rates of abstraction are off threefold on average, which passed. Its 12 other rates are off twentyfold, and their changes between like cases by 106%, which missed. The worst are its only two of transition metals: Ti(NMe2)4 with NH3 is ten million times too slow, for no known reason, and Fe(CO)4 with H2, which changes spin, 20,000 times too fast. Its 20 activation energies are off by 7 kJ/mol (42%), which missed. In that order CCSD(T), which lacks that Ti case, is off by 6%, 16%, elevenfold, eightfold and 21%. Four more cases have no calculated rate. Nearly all the rates are of silanes and germanes, and none is of Mo, W, Ru, Rh or Ir, nor of an exchange between centres, a silylation, an addition to an oxo or a transfer of O.", "In 47 random cases with a rate, most of them small, a separate search from other random starts gave one over ten times higher in 1 (2%), by 300,000 times, and over ten times lower in 2.", "DFT refines only the potential's lowest saddle for a stage, unless that fails. "], "molecules": {"Rh(C2H4)2Cp": {"spin": "singlet", "reacting_bonds": ["Rh–C 2.20 Å, order 0.46; summed over that group's 5 donor atoms, 1.83"], "charges_e": ["Rh +0.37"], "dipole_D": 0.59, "symmetry_number": 1}, "HCl": {"spin": "singlet", "reacting_bonds": ["H–Cl 1.28 Å, order 0.99"], "dipole_D": 1.26, "symmetry_number": 1}, "Rh(C2H4)2Cl": {"spin": "singlet", "reacting_bonds": ["Rh–Cl 2.27 Å, order 0.83"], "charges_e": ["Rh +0.38"], "dipole_D": 4.75, "symmetry_number": 1}, "CpH": {"spin": "singlet", "reacting_bonds": ["H–C 1.11 Å, order 0.92"], "dipole_D": 0.49, "symmetry_number": 2}}, "reaction_enthalpy_at_298_K_kJ_mol": {"ωB97M-V": 91.0, "PW6B95-D3(BJ)": 87.3, "PBE0-D3(BJ)": 87.2, "r²SCAN-D4": 86.4, "range": "4.6 kJ/mol, 5% of their mean size", "signs": "agree"}, "of_which_zero_point_kJ_mol": 6.6, "reaction_entropy_at_298_K_J_mol_K": 33.7, "ωB97M-V_reaction_free_energy_at_1_bar_kJ_mol": {"100 °C": 78.3, "200 °C": 74.9, "300 °C": 71.6, "400 °C": 68.5}, "paths": [{"whole_spin": "singlet", "tries": 184, "path": "The lowest found. A lower one may exist.", "stages": [{"imaginary_mode_cm-1": "466i", "enthalpy_over_the_free_reactants_at_298_K_kJ_mol": {"ωB97M-V": 101.8, "PW6B95-D3(BJ)": 93.6, "PBE0-D3(BJ)": 90.3, "r²SCAN-D4": 78.4, "range": "23.4 kJ/mol, 26% of their mean size", "signs": "agree"}, "of_which_zero_point_kJ_mol": 1.6, "entropy_at_298_K_J_mol_K": -148.1, "parting": ["Rh–C 2.22 Å, order 0.48; summed over that group's 5 donor atoms, 1.83", "H–Cl 1.85 Å, order 0.33"], "forming": ["Rh–Cl 3.35 Å, order 0.19", "H–C 1.23 Å, order 0.62"], "charge_on_the_first_reactants_atoms_e": 0.49, "structure_Å": "Rh 0.00 0.00 0.00; C -0.25 1.68 -1.30; H -1.32 1.89 -1.45; H 0.29 1.41 -2.21; C 0.40 2.12 -0.15; H 1.49 2.23 -0.15; H -0.13 2.68 0.62; C -1.79 0.46 1.10; H -1.95 1.54 1.14; H -1.72 -0.03 2.08; C -2.12 -0.27 -0.04; H -2.53 0.21 -0.94; H -2.29 -1.35 0.01; C 0.51 -2.12 0.49; H -0.25 -2.90 0.59; C 0.99 -1.33 1.54; H 0.65 -1.35 2.58; C 1.97 -0.42 1.01; H 2.50 0.34 1.57; C 2.08 -0.67 -0.37; H 2.75 -0.14 -1.05; C 1.26 -1.85 -0.76; H 1.75 -2.68 -1.29; Cl -0.69 -1.22 -3.05; H 0.47 -1.55 -1.65"}], "lowest_complexes_found": [{"what": "the reactants' complex", "enthalpy_over_the_free_reactants_at_298_K_kJ_mol": {"ωB97M-V": -29.4, "PW6B95-D3(BJ)": -28.3, "PBE0-D3(BJ)": -31.9, "r²SCAN-D4": -32.5, "range": "4.2 kJ/mol, 14% of their mean size", "signs": "agree"}, "entropy_at_298_K_J_mol_K": -142.9, "parting": ["Rh–C 2.21 Å, order 0.45; summed over that group's 5 donor atoms, 1.91", "H–Cl 1.30 Å, order 0.89"], "forming": ["Rh–Cl 3.77 Å, order 0.05", "H–C 2.78 Å, order 0.00"], "charge_on_the_first_reactants_atoms_e": 0.06}]}], "rates": {"°C": [100, 200, 300, 400], "log10_rate_constant_cm3_per_molecule_and_s": {"ωB97M-V": [-28.4, -25.2, -23.2, -21.7], "PW6B95-D3(BJ)": [-27.2, -24.3, -22.4, -21.0], "PBE0-D3(BJ)": [-26.8, -24.0, -22.1, -20.8], "r²SCAN-D4": [-25.1, -22.7, -21.0, -19.9], "range": [3.3, 2.5, 2.2, 1.8]}, "ωB97M-V_log10_chance_per_collision": [-19.0, -15.9, -13.8, -12.4], "ωB97M-V_limited_at_300_°C_by": "a saddle", "ωB97M-V_tunnelling_factor_at_the_highest_saddle": [1.1, 1.1, 1.1, 1.0]}, "doubts": ["Some of these results are doubtful; see the notes after them."], "notes_on_the_results": {"doubts": ["DFT didn't confirm the potential's lowest saddle for a stage of the singlet path, so the one given is from its next, which was up to 39 kJ/mol higher."]}, "run_times": ["search over shapes, conformers and spins, with the learned potential OrbMol-v2, 4 runs (2 to 23 atoms): 10 to 139 s each on 4 vCPUs (AMD EPYC, Intel Xeon).", "ωB97X-D3(BJ) relaxations and vibrations, and single points in four functionals, in PySCF, 2 runs (14 to 23 atoms): 761 to 2,689 s each on 8 vCPUs (AMD EPYC, Intel Xeon).", "ωB97X-D3(BJ) relaxations and vibrations, and single points in four functionals, in PySCF, 2 runs (2 to 11 atoms): 8 to 154 s each on 4 vCPUs (AMD EPYC).", "search for a reaction's path, with the learned potential OrbMol-v2, 2 runs (25 atoms): 1,352 to 1,559 s each on 16 vCPUs (AMD EPYC).", "ωB97X-D3(BJ) saddle search and vibrations, and single points in four functionals, in PySCF (25 atoms): 12,944 s on 8 vCPUs (AMD EPYC).", "ωB97X-D3(BJ) relaxation of a complex, its vibrations, and single points in four functionals, in PySCF (25 atoms): 3,855 s on 8 vCPUs (AMD EPYC)."]}